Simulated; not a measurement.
{"material": "C2/m Ga₄GeO₈(20-1) on P6₃/mmc WSe₂(0001)", "family": "junctions of semiconductors and insulators", "design": {"substrate": "WSe2", "film": "Ga4GeO8", "fit": 1}, "method": "One abrupt interface between two stoichiometric slabs in vacuum, at 0 K, with the film strained to the substrate. Indices are on the axes of each space group's standard setting. Each crystal was relaxed beforehand in r²SCAN+rVV10 in VASP. The learned potential PET-MAD ranked its faces and endings, and with D3 chose the arrangement, and but for magnetic metals and some other magnets set the film's thinning and inner displacements and each slab's far face, which DFT holds as they are. r²SCAN+rVV10 in our DFT code (PAW, 480 eV, dipole correction) relaxed up to 6 Å on each side of the interface, and the same atoms of each slab alone, for up to three pairs of endings. The values are those of the pair with the highest work of separation less the cost of its two cuts, which is the potential's less what the bare slabs gain in DFT. Band edges are those of the unstrained bulk crystals in HSE06, plus any spin–orbit shift from r²SCAN in VASP, lined up by the atoms' potentials in each slab's middle, and followed to the interface along any field there.", "check_against_measurements": {"summary": "The valence offsets were compared with published measurements on 103 pairs, whatever face was measured, and the conduction offsets on 40, many of them derived from measured gaps. They were 0.91 and 0.93 eV off (root mean square). Half of the valence offsets were within 0.38 eV, but 19 missed by over 1 eV, and the worst by 3.9 eV. Sorted afterwards, those with a face that is said to be made neutral by a partly filled plane, or with a warning of a field, did no better than predicting no change, and those with a gap of over 6 eV were about 1.2 eV off. The work and the dipole are unchecked. About a fifth of the library was added after this comparison: most of its magnets, ordered alloys and semimetals, every crystal of over 24 atoms, and those with Pr, Nd or a noble gas.", "properties": {"valence offset": {"bar": "missed, with a mean error in a change of 0.92 eV, against a bar of 0.35 and 1.76 for predicting no change", "least_change_taken_as_resolved": "0.95 eV"}, "conduction offset": {"bar": "missed, with a mean error in a change of 0.70 eV, against a bar of 0.35 and 1.42 for predicting no change", "least_change_taken_as_resolved": "0.95 eV"}}}, "known_limit": "Our DFT code often warns that a k-mesh, which is shifted off Γ, lacks the crystal's symmetry. For 107 bulk crystals with that warning, the HSE06 gaps were within 0.1 eV of VASP's. Its effect on the slabs is untested.", "warnings": ["Nothing tests how far the two crystals would react in time, or whether this interface could be grown. Other faces, endings or oxygen contents can give very different values."], "caution": "Some of these results are doubtful; see the notes after them.", "substrate": {"formula": "WSe2", "space_group": "P6_3/mmc", "lattice_lengths_A": [3.299, 3.299, 13.083], "face": "(0001)", "cells_in_the_ending": 1, "outer_planes_before_relaxing": "Se, W at 1.7 Å", "on_the_relaxed_bare_face": "each element's outermost atom lies at a depth of 0.0 Å for Se and 1.7 Å for W", "hse06_gap_eV": 1.42, "r2scan_rvv10_gap_without_spin_orbit_coupling_eV": 1.12, "spin_orbit_coupling_included": true, "bare_ionisation_energy_eV": 5.12, "bare_electron_affinity_eV": 3.7}, "film": {"formula": "Ga4GeO8", "space_group": "C2/m", "lattice_lengths_A": [12.183, 3.007, 9.402], "face": "(20-1)", "cells_in_the_ending": 1, "outer_planes_before_relaxing": "O, Ga at 1.0 Å, GaO₂ at 2.2 Å, O at 2.6 Å", "on_the_relaxed_bare_face": "each element's outermost atom lies at a depth of 0.0 Å for O, 0.9 Å for Ga and 3.2 Å for Ge", "note": "The lattice lengths are the unstrained crystal's, and the bare levels the strained film's.", "hse06_gap_eV": 4.25, "r2scan_rvv10_gap_without_spin_orbit_coupling_eV": 3.02, "spin_orbit_coupling_included": true, "bare_ionisation_energy_eV": 10.4, "bare_electron_affinity_eV": 6.15}, "fit": "3 cells of Ga₄GeO₈(20-1) on 7 of WSe₂(0001), with [132] along [5-4-10], in 66.0 Å² and 201 atoms; the film is strained by −2.1% and −3.2% in the plane and +3.5% along its normal", "values": {"valence_offset_eV": -4.45, "conduction_offset_eV": -1.62, "work_of_separation_J_per_m2": 0.25, "shortest_distance_across_A": 3.02, "interface_dipole_eV": 0.82, "alignment": "a broken gap (type III), with the lower conduction edge in Ga₄GeO₈ and the higher valence edge in WSe₂"}, "standard_errors": {"valence_offset_eV": 0.2, "conduction_offset_eV": 0.2, "interface_dipole_eV": 0.2}, "definitions": {"valence_offset_eV": "The film's valence edge less the substrate's.", "conduction_offset_eV": "The film's conduction edge less the substrate's.", "work_of_separation_J_per_m2": "The energy to part the interface into two relaxed slabs, with the film still strained.", "shortest_distance_across_A": "The shortest distance between an atom of the substrate and one of the film.", "interface_dipole_eV": "How far joining raises the film's levels against the substrate's, from where a common vacuum level puts them.", "standard_errors": "Rough allowances for tied endings, a field in a slab, charge in r²SCAN's bands or a semimetal's gap on the k-mesh. They aren't statistical, and leave out the method's own error."}, "search": ["the learned potential PET-MAD, with D3's dispersion, relaxed 32 placings, and has a work of separation of 0.40 J/m² for this one", "WSe₂ ends, before relaxing and in one cell of its face, in Se, W at 1.7 Å", "Ga₄GeO₈ ends, before relaxing and in one cell of its face, in O, Ga at 1.0 Å, GaO₂ at 2.2 Å, O at 2.6 Å"], "other_endings": [], "bonding": "shortest distance across 3.02 Å (O–Se, the film's atom first); contacts within 1.17 times their covalent radii and 0.7 Å of both atoms' shortest: none", "structure": {"cell_A": [[-1.65, 8.572, 0.0], [-6.599, -5.715, 0.0], [0.0, 0.0, 60.48]], "symbols": "Se W Se Se W Se Se W Se Se W Se Se W Se Se W Se Se W Se Se W Se Se W Se Se W Se Se W Se Se W Se Se W Se Se W Se Se W Se Se W Se Se W Se Se W Se Se W Se Se W Se Se W Se Se W Se Se W Se Se W Se Se W Se Se W Se Se W Se Se W Se O Ga O O Ga O Ge O Ga O O Ga O O Ga O O Ga O Ge O Ga O O Ga O O Ga O O Ga O Ge O Ga O O Ga O O Ga O O Ga O Ge O Ga O O Ga O O Ga O O Ga O Ge O Ga O O Ga O O Ga O O Ga O Ge O Ga O O Ga O O Ga O O Ga O Ge O Ga O O Ga O O Ga O O Ga O Ge O Ga O O Ga O O Ga O O Ga O Ge O Ga O O Ga O", "substrate_atoms": 84, "positions_from_the_learned_potential_A": [[-3.29, -1.91, 7.79], [-4.95, -0.96, 9.45], [-3.3, -1.91, 11.11], [-4.95, -0.95, 14.42], [-3.3, -1.9, 16.09], [-4.95, -0.95, 17.76], [-3.3, -1.9, 20.97], [-4.95, -0.95, 22.63], [-3.3, -1.9, 24.3], [-3.31, -0.0, 27.5], [-1.65, -0.94, 29.15], [-3.3, 0.0, 30.83], [-4.94, 0.95, 7.79], [-6.59, 1.9, 9.45], [-4.95, 0.95, 11.11], [-6.6, 1.9, 14.42], [-4.95, 0.95, 16.09], [-6.6, 1.9, 17.76], [-4.95, 0.95, 20.97], [-6.6, 1.9, 22.63], [-4.95, 0.95, 24.3], [-4.95, 2.86, 27.5], [-3.3, 1.9, 29.16], [-4.94, 2.86, 30.81], [-1.64, 0.95, 7.79], [-3.3, 1.9, 9.45], [-1.65, 0.95, 11.11], [-3.3, 1.9, 14.42], [-1.65, 0.95, 16.09], [-3.3, 1.9, 17.76], [-1.65, 0.95, 20.97], [-3.3, 1.9, 22.63], [-1.65, 0.95, 24.3], [-1.65, 2.86, 27.51], [-6.6, -3.81, 29.17], [-1.66, 2.86, 30.84], [-3.29, 3.8, 7.79], [-4.95, 4.76, 9.45], [-3.3, 3.8, 11.11], [-4.95, 4.76, 14.42], [-3.3, 3.81, 16.09], [-4.95, 4.76, 17.76], [-3.3, 3.81, 20.97], [-4.95, 4.76, 22.63], [-3.3, 3.81, 24.3], [-3.29, 5.72, 27.5], [-1.65, 4.76, 29.16], [-3.31, 5.72, 30.8], [-6.59, 3.8, 7.79], [-6.59, -3.82, 9.45], [-6.59, 3.8, 11.11], [-6.6, -3.81, 14.42], [-6.6, 3.81, 16.09], [-6.6, -3.81, 17.76], [-6.6, 3.81, 20.97], [-6.6, -3.81, 22.63], [-6.6, 3.81, 24.3], [-4.95, -2.85, 27.51], [-4.95, 4.76, 29.15], [-4.94, -2.86, 30.83], [-6.59, -1.91, 7.79], [-1.65, 4.76, 9.45], [-6.59, -1.91, 11.11], [-1.65, 4.76, 14.42], [-6.6, -1.9, 16.09], [-1.65, 4.76, 17.76], [-6.6, -1.9, 20.97], [-1.65, 4.76, 22.63], [-6.6, -1.9, 24.3], [-6.6, 0.0, 27.51], [-4.95, -0.95, 29.17], [-6.6, 0.01, 30.83], [-1.64, 6.66, 7.79], [-1.65, -0.96, 9.45], [-1.65, 6.66, 11.11], [-1.65, -0.95, 14.42], [-1.65, 6.67, 16.09], [-1.65, -0.95, 17.76], [-1.65, 6.67, 20.97], [-1.65, -0.95, 22.63], [-1.65, 6.67, 24.3], [-8.24, 2.86, 27.51], [-6.59, 1.91, 29.16], [-1.65, 8.57, 30.82], [-6.5, -1.72, 52.69], [-1.13, 3.19, 51.75], [-4.3, 2.4, 50.55], [-6.82, -3.57, 50.34], [-4.88, -3.59, 50.13], [-6.84, 3.12, 50.27], [-5.73, 1.84, 49.48], [-6.88, -1.28, 48.59], [-0.64, 2.62, 48.33], [-5.2, -3.22, 48.22], [-5.0, 3.22, 48.32], [-5.88, 4.23, 47.08], [-0.73, 2.73, 46.38], [-7.0, 3.3, 46.01], [-6.26, -1.99, 45.3], [-5.04, 1.04, 44.22], [-5.33, -3.08, 44.12], [-7.19, 3.53, 44.07], [-5.34, 3.62, 43.73], [-4.24, 2.34, 43.05], [-0.93, 2.98, 42.38], [-5.69, -2.64, 42.04], [-5.9, -4.61, 41.98], [-5.65, 1.73, 41.88], [-6.63, 2.86, 40.81], [-5.88, -2.42, 40.1], [-5.56, 3.86, 39.73], [-7.02, -3.34, 39.04], [-1.3, 3.39, 37.78], [-6.05, -4.46, 37.87], [-5.67, 3.98, 37.81], [-6.03, 2.18, 37.48], [-7.16, -0.95, 36.63], [-6.06, -2.22, 35.83], [-6.38, -4.08, 35.98], [-6.09, 4.48, 35.72], [-4.2, 2.29, 35.54], [-5.18, 3.42, 34.4], [-6.39, 2.59, 33.41], [-2.1, 2.09, 52.69], [-3.33, 1.28, 51.75], [-6.5, 0.5, 50.55], [-2.42, 0.24, 50.34], [-0.48, 0.22, 50.13], [-2.44, 6.93, 50.27], [-1.34, 5.65, 49.48], [-2.48, 2.53, 48.59], [-2.84, 0.72, 48.33], [-0.8, 0.59, 48.22], [-7.2, 1.31, 48.32], [-8.08, 2.32, 47.08], [-2.93, 0.83, 46.38], [-2.6, 7.11, 46.01], [-1.86, 1.82, 45.3], [-7.24, -0.86, 44.22], [-0.93, 0.73, 44.12], [-2.79, 7.34, 44.07], [-7.54, 1.71, 43.73], [-6.44, 0.44, 43.05], [-3.13, 1.08, 42.38], [-1.29, 1.17, 42.04], [-1.5, -0.8, 41.98], [-1.25, 5.54, 41.88], [-2.23, 6.67, 40.81], [-1.49, 1.39, 40.1], [-7.76, 1.95, 39.73], [-2.62, 0.47, 39.04], [-3.5, 1.48, 37.79], [-1.65, -0.65, 37.87], [-7.87, 2.08, 37.81], [-1.63, 5.99, 37.47], [-2.77, 2.86, 36.63], [-1.66, 1.58, 35.83], [-1.98, -0.27, 35.98], [-1.69, 8.28, 35.73], [-6.4, 0.39, 35.54], [-7.38, 1.52, 34.4], [-1.96, 6.38, 33.4], [-4.3, 0.19, 52.69], [-5.53, -0.62, 51.75], [-2.1, 4.31, 50.55], [-4.62, -1.67, 50.34], [-2.68, -1.68, 50.13], [-4.64, 5.03, 50.27], [-3.54, 3.75, 49.48], [-4.68, 0.63, 48.59], [-5.04, -1.18, 48.33], [-3.0, -1.31, 48.22], [-2.8, 5.12, 48.32], [-3.68, 6.13, 47.08], [-5.13, -1.07, 46.38], [-4.8, 5.21, 46.01], [-4.06, -0.08, 45.3], [-2.84, 2.95, 44.22], [-3.13, -1.17, 44.12], [-4.99, 5.43, 44.07], [-3.14, 5.52, 43.73], [-2.05, 4.25, 43.05], [-5.33, -0.83, 42.38], [-3.49, -0.74, 42.04], [-3.7, -2.71, 41.98], [-3.45, 3.64, 41.88], [-4.43, 4.77, 40.81], [-3.69, -0.52, 40.1], [-3.36, 5.76, 39.73], [-4.82, -1.43, 39.04], [-5.7, -0.42, 37.79], [-3.85, -2.56, 37.87], [-3.47, 5.89, 37.81], [-3.83, 4.09, 37.47], [-4.97, 0.95, 36.63], [-3.86, -0.32, 35.83], [-4.18, -2.18, 35.98], [-3.89, 6.38, 35.71], [-2.0, 4.19, 35.54], [-2.97, 5.32, 34.39], [-4.14, 4.44, 33.4]], "relaxed_positions_A": [[-3.29, -1.91, 7.79], [-4.95, -0.96, 9.45], [-3.3, -1.91, 11.11], [-4.95, -0.95, 14.42], [-3.3, -1.9, 16.09], [-4.95, -0.95, 17.76], [-3.3, -1.9, 20.97], [-4.95, -0.95, 22.63], [-3.3, -1.9, 24.3], [-3.3, 0.0, 27.54], [-1.65, -0.95, 29.19], [-3.29, 0.0, 30.87], [-4.94, 0.95, 7.79], [-6.59, 1.9, 9.45], [-4.95, 0.95, 11.11], [-6.6, 1.9, 14.42], [-4.95, 0.95, 16.09], [-6.6, 1.9, 17.76], [-4.95, 0.95, 20.97], [-6.6, 1.9, 22.63], [-4.95, 0.95, 24.3], [-4.95, 2.85, 27.53], [-3.3, 1.91, 29.2], [-4.94, 2.86, 30.85], [-1.64, 0.95, 7.79], [-3.3, 1.9, 9.45], [-1.65, 0.95, 11.11], [-3.3, 1.9, 14.42], [-1.65, 0.95, 16.09], [-3.3, 1.9, 17.76], [-1.65, 0.95, 20.97], [-3.3, 1.9, 22.63], [-1.65, 0.95, 24.3], [-1.65, 2.86, 27.54], [-6.6, -3.81, 29.21], [-1.65, 2.86, 30.87], [-3.29, 3.8, 7.79], [-4.95, 4.76, 9.45], [-3.3, 3.8, 11.11], [-4.95, 4.76, 14.42], [-3.3, 3.81, 16.09], [-4.95, 4.76, 17.76], [-3.3, 3.81, 20.97], [-4.95, 4.76, 22.63], [-3.3, 3.81, 24.3], [-3.3, 5.72, 27.53], [-1.65, 4.77, 29.2], [-3.31, 5.72, 30.84], [-6.59, 3.8, 7.79], [-6.59, -3.82, 9.45], [-6.59, 3.8, 11.11], [-6.6, -3.81, 14.42], [-6.6, 3.81, 16.09], [-6.6, -3.81, 17.76], [-6.6, 3.81, 20.97], [-6.6, -3.81, 22.63], [-6.6, 3.81, 24.3], [-4.95, -2.85, 27.54], [-4.95, 4.76, 29.19], [-4.94, -2.86, 30.87], [-6.59, -1.91, 7.79], [-1.65, 4.76, 9.45], [-6.59, -1.91, 11.11], [-1.65, 4.76, 14.42], [-6.6, -1.9, 16.09], [-1.65, 4.76, 17.76], [-6.6, -1.9, 20.97], [-1.65, 4.76, 22.63], [-6.6, -1.9, 24.3], [-6.6, 0.0, 27.54], [-4.95, -0.95, 29.21], [-6.6, 0.01, 30.87], [-1.64, 6.66, 7.79], [-1.65, -0.96, 9.45], [-1.65, 6.66, 11.11], [-1.65, -0.95, 14.42], [-1.65, 6.67, 16.09], [-1.65, -0.95, 17.76], [-1.65, 6.67, 20.97], [-1.65, -0.95, 22.63], [-1.65, 6.67, 24.3], [-8.24, 2.86, 27.54], [-6.6, 1.91, 29.21], [-1.66, 8.57, 30.86], [-6.51, -1.72, 52.72], [-1.13, 3.19, 51.78], [-4.3, 2.4, 50.58], [-6.82, -3.57, 50.37], [-4.88, -3.59, 50.16], [-6.85, 3.12, 50.29], [-5.74, 1.84, 49.51], [-6.88, -1.28, 48.62], [-0.64, 2.63, 48.35], [-5.21, -3.21, 48.25], [-5.01, 3.22, 48.35], [-5.89, 4.23, 47.11], [-0.73, 2.74, 46.4], [-7.01, 3.3, 46.04], [-6.26, -1.99, 45.33], [-5.05, 1.04, 44.25], [-5.33, -3.08, 44.15], [-7.19, 3.53, 44.09], [-5.35, 3.62, 43.75], [-4.25, 2.34, 43.08], [-0.94, 2.98, 42.41], [-5.69, -2.64, 42.07], [-5.91, -4.61, 42.01], [-5.65, 1.74, 41.91], [-6.63, 2.87, 40.83], [-5.89, -2.42, 40.12], [-5.56, 3.86, 39.76], [-7.02, -3.34, 39.05], [-1.3, 3.38, 37.82], [-6.05, -4.47, 37.91], [-5.66, 3.98, 37.81], [-6.02, 2.17, 37.54], [-7.16, -0.96, 36.65], [-6.05, -2.24, 35.87], [-6.37, -4.1, 35.99], [-6.07, 4.46, 35.81], [-4.2, 2.28, 35.58], [-5.18, 3.42, 34.42], [-6.47, 2.68, 33.49], [-2.11, 2.09, 52.72], [-3.33, 1.28, 51.78], [-6.5, 0.5, 50.58], [-2.43, 0.24, 50.37], [-0.48, 0.22, 50.16], [-2.45, 6.93, 50.29], [-1.34, 5.65, 49.51], [-2.48, 2.53, 48.62], [-2.84, 0.72, 48.35], [-0.81, 0.59, 48.25], [-7.21, 1.31, 48.35], [-8.08, 2.32, 47.11], [-2.93, 0.83, 46.4], [-2.61, 7.11, 46.04], [-1.87, 1.82, 45.33], [-7.25, -0.86, 44.25], [-0.93, 0.73, 44.15], [-2.79, 7.34, 44.09], [-7.55, 1.71, 43.75], [-6.45, 0.44, 43.08], [-3.14, 1.08, 42.41], [-1.29, 1.17, 42.07], [-1.51, -0.8, 42.01], [-1.25, 5.54, 41.91], [-2.23, 6.68, 40.83], [-1.49, 1.39, 40.12], [-7.76, 1.95, 39.76], [-2.62, 0.47, 39.05], [-3.5, 1.48, 37.82], [-1.65, -0.66, 37.91], [-7.86, 2.07, 37.81], [-1.62, 5.98, 37.53], [-2.76, 2.85, 36.65], [-1.65, 1.57, 35.87], [-1.97, -0.29, 35.99], [-1.68, 8.26, 35.81], [-6.4, 0.38, 35.58], [-7.38, 1.52, 34.42], [-2.02, 6.44, 33.47], [-4.31, 0.19, 52.72], [-5.53, -0.62, 51.78], [-2.1, 4.31, 50.58], [-4.62, -1.67, 50.37], [-2.68, -1.68, 50.16], [-4.65, 5.03, 50.29], [-3.54, 3.75, 49.51], [-4.68, 0.63, 48.62], [-5.04, -1.18, 48.35], [-3.01, -1.31, 48.25], [-2.81, 5.12, 48.35], [-3.69, 6.13, 47.11], [-5.13, -1.07, 46.4], [-4.81, 5.21, 46.04], [-4.07, -0.08, 45.33], [-2.85, 2.95, 44.25], [-3.13, -1.17, 44.15], [-4.99, 5.43, 44.09], [-3.15, 5.52, 43.75], [-2.05, 4.25, 43.08], [-5.34, -0.82, 42.41], [-3.49, -0.74, 42.07], [-3.71, -2.71, 42.01], [-3.45, 3.64, 41.91], [-4.43, 4.77, 40.83], [-3.69, -0.52, 40.12], [-3.36, 5.76, 39.76], [-4.82, -1.44, 39.05], [-5.7, -0.43, 37.82], [-3.84, -2.56, 37.91], [-3.46, 5.88, 37.81], [-3.82, 4.07, 37.53], [-4.96, 0.95, 36.65], [-3.85, -0.33, 35.87], [-4.17, -2.19, 35.99], [-3.88, 6.36, 35.8], [-2.0, 4.19, 35.58], [-2.98, 5.32, 34.41], [-4.21, 4.52, 33.47]], "largest_force_eV_per_A": 0.027}, "notes_on_the_results": {"warnings": ["In r²SCAN's narrower gaps the two crystals' bands overlap, so charge that passes between them may make the offsets too small.", "The joined cell has rearranged, moving an atom of Se in WSe₂ by 1.9 Å, and another search could end elsewhere.", "Alone, the slab of WSe₂ has rearranged, moving an atom of Se by 1.9 Å, much as in the joined cell. Its bare levels are that slab's, and the work is measured against it."]}, "run_times": ["structure search with the learned potential PET-MAD and D3 (201 atoms): 344 s on 16 vCPUs (Intel Xeon).", "r²SCAN+rVV10 potentials and edges of a bulk crystal in our DFT code, 2 runs (6 to 13 atoms): 6 to 10 s each on 16 vCPUs (AMD EPYC, Intel Xeon).", "HSE06 band edges of a bulk crystal in our DFT code, 2 runs (6 to 13 atoms): 13 to 15 s each on 16 vCPUs (AMD EPYC, Intel Xeon).", "r²SCAN+rVV10 relaxation of a slab in our DFT code, 3 runs (84 to 201 atoms): 40 to 588 s each on 16 vCPUs (AMD EPYC).", "r²SCAN+rVV10 single point of a slab in our DFT code (201 atoms): 422 s on 60 vCPUs (AMD EPYC).", "r²SCAN+rVV10 single point of a slab in our DFT code, 2 runs (84 to 117 atoms): 95 to 103 s each on 16 vCPUs (AMD EPYC)."]}